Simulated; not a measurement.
{"series": "Co clusters on bare α-MoO₃(010)", "what_changes": "the number of atoms", "about": "These values are gathered from the members' own records, and the series may have further members that aren't given here. A pair of members is compared in the methods that have both. The methods disagree on it if two put it in opposite orders, each by more than any stated margin, and it's otherwise too close to tell if one is within that margin. Signs are counted likewise. A percentage is null where the mean size is within the margin. Agreement between methods doesn't show that they're right.", "quantities": [{"quantity": "heaped less flat, for the whole cluster (positive if flat is lower), in eV", "methods_and_checks": ["Slab DFT in our DFT code, on the lowest flat and heaped clusters that a search with learned potentials and DFT found. Each semilocal method relaxed those, and any hybrid's or VASP's values are single points. A positive binding is a gain. One that breaks or much stretches a bond of the slab counts as reacted, and is used only where no other was found, or where most clusters react. A cluster is heaped if an atom sits on top of others, or stands over 1.2 Å above one and clearly further from the slab, so an upright one counts. Any other is called flat, and can be tilted, puckered or even three-dimensional. Either may be a saddle. This method missed our own marks against measurements. In r²SCAN+rVV10, dimers' binding on metals had a median error of 47% (0.09 eV; always guessing the measured median gives 34%), too strong in 6 of 14, with the right sign in 10 of 11 changes over 0.1 eV. Lone atoms' binding, nearly all on metals, had a median error of 26% (0.53 eV; always guessing the measured median gives 15%), too strong in 21 of 26, with the right sign in 48 of 62 changes over 0.1 eV. Whether the flat cluster of six is the lower gave the observed wetting in 50 of 59 pairs, and wrongly said 'wets' in 9 and 'does not wet' in 0, while guessing that metals alone are wetted gets 50. No nitride, silica or passivated face was among these. The search can miss a form's lowest cluster, and the slab, its mesh or a sheet's cell can be too small. A search of twice the effort from another seed, on 25 random pairs whose surface mostly stays intact, ended over 0.1 eV lower for 8 of 129 structures and as much higher for 1 (by at most 1.2 eV, or 11% of that one's binding against free atoms). It found 6 forms that the first hadn't, and missed 3. With a denser mesh (and a metal one layer thicker) or a wider sheet, the binding per atom of 12 clusters of four against free atoms moved by at most 0.09 eV (2%). Heaped less flat moved by at most 0.11 eV (10% of its mean size), but for one case whose new search missed the lowest heap, by 2.0 eV."], "members": [{"member": "2 atoms", "note": "Its flat form's atoms differ in height by 2.0 Å, so that form isn't a level layer. Its own record lists doubts.", "r²SCAN+rVV10": -0.06, "HSE06+D3(BJ)": -0.12}, {"member": "3 atoms", "note": "Its heaped form reaches 2.2 Å deeper than the flat one, into the surface or a hollow of it, and so isn't a mound on top. In PBEsol and rev-vdW-DF2 a structure is from another search. Its own record lists doubts.", "r²SCAN+rVV10": -0.01, "PBEsol": 0.08, "rev-vdW-DF2": 0.15}, {"member": "4 atoms", "note": "Its flat form's atoms differ in height by 2.3 Å, so that form isn't a level layer. In PBEsol and rev-vdW-DF2 a structure is from another search. Its own record lists doubts.", "r²SCAN+rVV10": 0.32, "PBEsol": 0.28, "rev-vdW-DF2": 0.35, "HSE06+D3(BJ)": -0.05}, {"member": "5 atoms", "note": "Its flat form's atoms differ in height by 2.2 Å, so that form isn't a level layer. Its own record lists doubts.", "r²SCAN+rVV10": 0.43, "PBEsol": 0.39, "rev-vdW-DF2": 0.37}, {"member": "6 atoms", "note": "Its flat form's atoms differ in height by 2.4 Å, so that form isn't a level layer. Its own record lists doubts.", "r²SCAN+rVV10": 0.22, "PBEsol": -0.17, "rev-vdW-DF2": -0.17, "HSE06+D3(BJ)": 0.32}], "agreement": {"margin": 0.05, "all methods": {"on_each_member's_sign": {"agree": 2, "disagree": 1, "too_close_to_tell": 2}, "on_each_pair's_order": {"agree": 5, "disagree": 2, "too_close_to_tell": 1}}, "PBEsol against r²SCAN+rVV10": {"on_each_member's_sign": {"agree": 2, "disagree": 1, "too_close_to_tell": 1}, "on_each_pair's_order": {"agree": 5, "disagree": 1}, "mean_difference": -0.095, "mean_absolute_difference_as_percent_of_the_mean_size": 57.1, "mean_absolute_difference_in_changes_between_members_as_percent_of_their_mean_size": 101.4}, "rev-vdW-DF2 against r²SCAN+rVV10": {"on_each_member's_sign": {"agree": 2, "disagree": 1, "too_close_to_tell": 1}, "on_each_pair's_order": {"agree": 4, "disagree": 1, "too_close_to_tell": 1}, "mean_difference": -0.065, "mean_absolute_difference_as_percent_of_the_mean_size": 65.3, "mean_absolute_difference_in_changes_between_members_as_percent_of_their_mean_size": 122.5}, "HSE06+D3(BJ) against r²SCAN+rVV10": {"on_each_member's_sign": {"agree": 2, "disagree": 0, "too_close_to_tell": 1}, "on_each_pair's_order": {"agree": 2, "disagree": 1}, "mean_difference": -0.11, "mean_absolute_difference_as_percent_of_the_mean_size": 88.3, "mean_absolute_difference_in_changes_between_members_as_percent_of_their_mean_size": 123.7}}}, {"quantity": "binding of the last atom, against a lone adatom, in eV", "methods_and_checks": ["Slab DFT in our DFT code, on the lowest flat and heaped clusters that a search with learned potentials and DFT found. Each semilocal method relaxed those, and any hybrid's or VASP's values are single points. A positive binding is a gain. One that breaks or much stretches a bond of the slab counts as reacted, and is used only where no other was found, or where most clusters react. A cluster is heaped if an atom sits on top of others, or stands over 1.2 Å above one and clearly further from the slab, so an upright one counts. Any other is called flat, and can be tilted, puckered or even three-dimensional. Either may be a saddle. This method missed our own marks against measurements. In r²SCAN+rVV10, dimers' binding on metals had a median error of 47% (0.09 eV; always guessing the measured median gives 34%), too strong in 6 of 14, with the right sign in 10 of 11 changes over 0.1 eV. Lone atoms' binding, nearly all on metals, had a median error of 26% (0.53 eV; always guessing the measured median gives 15%), too strong in 21 of 26, with the right sign in 48 of 62 changes over 0.1 eV. Whether the flat cluster of six is the lower gave the observed wetting in 50 of 59 pairs, and wrongly said 'wets' in 9 and 'does not wet' in 0, while guessing that metals alone are wetted gets 50. No nitride, silica or passivated face was among these. The search can miss a form's lowest cluster, and the slab, its mesh or a sheet's cell can be too small. A search of twice the effort from another seed, on 25 random pairs whose surface mostly stays intact, ended over 0.1 eV lower for 8 of 129 structures and as much higher for 1 (by at most 1.2 eV, or 11% of that one's binding against free atoms). It found 6 forms that the first hadn't, and missed 3. With a denser mesh (and a metal one layer thicker) or a wider sheet, the binding per atom of 12 clusters of four against free atoms moved by at most 0.09 eV (2%). Heaped less flat moved by at most 0.11 eV (10% of its mean size), but for one case whose new search missed the lowest heap, by 2.0 eV."], "members": [{"member": "2 atoms", "note": "In r²SCAN+rVV10 the lone adatom has sunk into the surface, while 1 of the 2 atoms of the cluster that the energies use lies over 1.5 Å higher. So its bindings against lone adatoms include the cost of bringing those up, and don't say how atoms bind when they meet on top of the surface. Its flat form's atoms differ in height by 2.0 Å, so that form isn't a level layer. Its own record lists doubts.", "r²SCAN+rVV10": -1.02, "PBEsol": -0.92, "rev-vdW-DF2": -0.93, "HSE06+D3(BJ)": -0.81}, {"member": "3 atoms", "note": "In r²SCAN+rVV10 the lone adatom has sunk into the surface, while 2 of the 3 atoms of the cluster that the energies use lie over 1.5 Å higher. So its bindings against lone adatoms include the cost of bringing those up, and don't say how atoms bind when they meet on top of the surface. Its heaped form reaches 2.2 Å deeper than the flat one, into the surface or a hollow of it, and so isn't a mound on top. In PBEsol and rev-vdW-DF2 a structure is from another search. Its own record lists doubts.", "r²SCAN+rVV10": -0.8, "PBEsol": -0.59, "rev-vdW-DF2": -0.53}, {"member": "4 atoms", "note": "In r²SCAN+rVV10 the lone adatom has sunk into the surface, while 3 of the 4 atoms of the cluster that the energies use lie over 1.5 Å higher. So its bindings against lone adatoms include the cost of bringing those up, and don't say how atoms bind when they meet on top of the surface. Its flat form's atoms differ in height by 2.3 Å, so that form isn't a level layer. In PBEsol and rev-vdW-DF2 a structure is from another search. Its own record lists doubts.", "r²SCAN+rVV10": -0.4, "PBEsol": -0.39, "rev-vdW-DF2": -0.47}, {"member": "5 atoms", "note": "In r²SCAN+rVV10 the lone adatom has sunk into the surface, while 4 of the 5 atoms of the cluster that the energies use lie over 1.5 Å higher. So its bindings against lone adatoms include the cost of bringing those up, and don't say how atoms bind when they meet on top of the surface. Its flat form's atoms differ in height by 2.2 Å, so that form isn't a level layer. Its own record lists doubts.", "r²SCAN+rVV10": -0.76, "PBEsol": -0.31, "rev-vdW-DF2": -0.29}, {"member": "6 atoms", "note": "In r²SCAN+rVV10 the lone adatom has sunk into the surface, while 5 of the 6 atoms of the cluster that the energies use lie over 1.5 Å higher. So its bindings against lone adatoms include the cost of bringing those up, and don't say how atoms bind when they meet on top of the surface. Its flat form's atoms differ in height by 2.4 Å, so that form isn't a level layer. Its own record lists doubts.", "r²SCAN+rVV10": -1.16, "PBEsol": -1.26, "rev-vdW-DF2": -1.16}], "agreement": {"margin": 0.05, "all methods": {"on_each_member's_sign": {"agree": 5, "disagree": 0}, "on_each_pair's_order": {"agree": 8, "disagree": 1, "too_close_to_tell": 1}}, "PBEsol against r²SCAN+rVV10": {"on_each_member's_sign": {"agree": 5, "disagree": 0}, "on_each_pair's_order": {"agree": 8, "disagree": 1, "too_close_to_tell": 1}, "mean_difference": 0.134, "mean_absolute_difference_as_percent_of_the_mean_size": 21.0, "mean_absolute_difference_in_changes_between_members_as_percent_of_their_mean_size": 73.0}, "rev-vdW-DF2 against r²SCAN+rVV10": {"on_each_member's_sign": {"agree": 5, "disagree": 0}, "on_each_pair's_order": {"agree": 8, "disagree": 1, "too_close_to_tell": 1}, "mean_difference": 0.152, "mean_absolute_difference_as_percent_of_the_mean_size": 21.7, "mean_absolute_difference_in_changes_between_members_as_percent_of_their_mean_size": 75.8}}}, {"quantity": "energy per atom over the bulk metal, in eV", "methods_and_checks": ["Slab DFT in our DFT code, on the lowest flat and heaped clusters that a search with learned potentials and DFT found. Each semilocal method relaxed those, and any hybrid's or VASP's values are single points. A positive binding is a gain. One that breaks or much stretches a bond of the slab counts as reacted, and is used only where no other was found, or where most clusters react. A cluster is heaped if an atom sits on top of others, or stands over 1.2 Å above one and clearly further from the slab, so an upright one counts. Any other is called flat, and can be tilted, puckered or even three-dimensional. Either may be a saddle. This method missed our own marks against measurements. In r²SCAN+rVV10, dimers' binding on metals had a median error of 47% (0.09 eV; always guessing the measured median gives 34%), too strong in 6 of 14, with the right sign in 10 of 11 changes over 0.1 eV. Lone atoms' binding, nearly all on metals, had a median error of 26% (0.53 eV; always guessing the measured median gives 15%), too strong in 21 of 26, with the right sign in 48 of 62 changes over 0.1 eV. Whether the flat cluster of six is the lower gave the observed wetting in 50 of 59 pairs, and wrongly said 'wets' in 9 and 'does not wet' in 0, while guessing that metals alone are wetted gets 50. No nitride, silica or passivated face was among these. The search can miss a form's lowest cluster, and the slab, its mesh or a sheet's cell can be too small. A search of twice the effort from another seed, on 25 random pairs whose surface mostly stays intact, ended over 0.1 eV lower for 8 of 129 structures and as much higher for 1 (by at most 1.2 eV, or 11% of that one's binding against free atoms). It found 6 forms that the first hadn't, and missed 3. With a denser mesh (and a metal one layer thicker) or a wider sheet, the binding per atom of 12 clusters of four against free atoms moved by at most 0.09 eV (2%). Heaped less flat moved by at most 0.11 eV (10% of its mean size), but for one case whose new search missed the lowest heap, by 2.0 eV."], "members": [{"member": "2 atoms", "note": "Its flat form's atoms differ in height by 2.0 Å, so that form isn't a level layer. Its own record lists doubts.", "r²SCAN+rVV10": 0.92, "PBEsol": 1.14, "rev-vdW-DF2": 1.14}, {"member": "3 atoms", "note": "Its heaped form reaches 2.2 Å deeper than the flat one, into the surface or a hollow of it, and so isn't a mound on top. In PBEsol and rev-vdW-DF2 a structure is from another search. Its own record lists doubts.", "r²SCAN+rVV10": 1.01, "PBEsol": 1.19, "rev-vdW-DF2": 1.16}, {"member": "4 atoms", "note": "Its flat form's atoms differ in height by 2.3 Å, so that form isn't a level layer. In PBEsol and rev-vdW-DF2 a structure is from another search. Its own record lists doubts.", "r²SCAN+rVV10": 0.96, "PBEsol": 1.16, "rev-vdW-DF2": 1.16}, {"member": "5 atoms", "note": "Its flat form's atoms differ in height by 2.2 Å, so that form isn't a level layer. Its own record lists doubts.", "r²SCAN+rVV10": 1.0, "PBEsol": 1.12, "rev-vdW-DF2": 1.12}, {"member": "6 atoms", "note": "Its flat form's atoms differ in height by 2.4 Å, so that form isn't a level layer. Its own record lists doubts.", "r²SCAN+rVV10": 1.1, "PBEsol": 1.26, "rev-vdW-DF2": 1.24}], "agreement": {"margin": 0.04, "all methods": {"on_each_member's_sign": {"agree": 5, "disagree": 0}, "on_each_pair's_order": {"agree": 4, "disagree": 0, "too_close_to_tell": 6}}, "PBEsol against r²SCAN+rVV10": {"on_each_member's_sign": {"agree": 5, "disagree": 0}, "on_each_pair's_order": {"agree": 5, "disagree": 0, "too_close_to_tell": 5}, "mean_difference": 0.176, "mean_absolute_difference_as_percent_of_the_mean_size": 17.6, "mean_absolute_difference_in_changes_between_members_as_percent_of_their_mean_size": 58.5}, "rev-vdW-DF2 against r²SCAN+rVV10": {"on_each_member's_sign": {"agree": 5, "disagree": 0}, "on_each_pair's_order": {"agree": 4, "disagree": 0, "too_close_to_tell": 6}, "mean_difference": 0.166, "mean_absolute_difference_as_percent_of_the_mean_size": 16.6, "mean_absolute_difference_in_changes_between_members_as_percent_of_their_mean_size": 63.4}}}]}